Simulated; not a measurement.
{"title": "Ordered monolayers of R–SH (R = 1H,1H,2H,2H-perfluorohexyl) on bare GaN(10-10)", "method": "Plane-wave PAW DFT in VASP 6.6.1, at 0 K with no vibrations. rev-vdW-DF2 relaxed the structures, and r²SCAN+rVV10, optB88-vdW and BEEF-vdW are single points on those. The three vdW-DFs use VASP's recommended PAW datasets at 500 eV, and r²SCAN+rVV10 harder ones at 600 eV. The single points have real-space projectors, a dipole correction and on a metal a finer mesh of k-points than the relaxations. Smearing is Gaussian, of 0.15 eV on a metal and otherwise 0.03, and energies are extrapolated to none. At each density, rigid molecules with extended chains were packed from random starts, the learned potential PET-MAD-S with D3 relaxed and varied the best of those, and DFT relaxed the lowest few. The free molecule is the lowest of up to four conformers, with its chain extended. A second search on the potential began from the lowest arrangements of the heads and their protons that it had found with ethyl tails.", "known_errors": "This kind of calculation missed our marks against measured monolayers, each of which was compared at its measured density, or else at the one with the lowest energy per molecule. For 33 layers the change of work function was off by 0.5 to 0.6 eV (69 to 87%, by the functional), mostly too negative, which is about as poor as guessing one value. Only 8 of those were measured from a clean face, and there rev-vdW-DF2 was off by 0.4 eV (56%). The tilts of 22 were off by 23° (109%), mostly too large. The thicknesses of 13 were off by 18%, and the densities of 18 by 19%, both mostly too small. The energies are unchecked. A second, harder search of 55 random layers found a packing over 0.1 eV lower for 3 of them, by up to 0.3 eV (16%). It moved their changes of work function, which depend strongly on the packing, by about 0.14 eV (12%) on average, and by up to 1.6 eV. Finer k-points moved 16 layers' energies by at most 0.02 eV (0.3% on average). The layer is a perfect crystal with at most three molecules in its cell, on a flat face. So small a cell can space the heads unevenly, which overstates a layer's crowding. A real layer has disordered chains, domains and pinholes, and may rebuild the face, as thiolates do on Cu, Ag and Au by binding adatoms. The search started from the stated form of the head, with acidic protons free to move, so another form may be lower. No barrier to forming the layer, or to its falling apart, was calculated. The energies leave out the entropy that a gas loses on binding, and any solvent, so they don't by themselves say which density forms. ", "face": {"name": "bare GaN(10-10)", "made": "The slab was cut from the bulk crystal, with 4 bilayers and a bare, relaxed back. The lowest 2 are held. It keeps the lattice constants of r²SCAN+rVV10, and was relaxed again in each layer's own cell."}, "molecule": {"formula": "C₆H₅F₉S", "smiles": "SCCC(F)(F)C(F)(F)C(F)(F)C(F)(F)F", "R": "1H,1H,2H,2H-perfluorohexyl"}, "equation": "R–SH → RS* + H*", "notation": "* marks what is on the face, and a negative energy is downhill from the clean face and the gas. The H* is on one of the face's anions. A tilt is from the face's normal, and the thickness runs from the clean face's highest atom to each molecule's highest, both other than H, and is averaged over the cell's molecules. The change of work function is that of the vacuum level over the face, against that under the slab. It leaves out band bending.", "layers": [{"molecules_per_nm²": 3.04, "area_per_molecule_Å²": 32.9, "molecules_in_the_cell": 1, "k_points": "3×3", "energy_of_the_equation_per_molecule_eV": {"rev-vdW-DF2": -3.12, "r²SCAN+rVV10": -3.41, "optB88-vdW": -3.45, "BEEF-vdW": -3.05}, "energy_per_area_in_rev-vdW-DF2_eV_per_nm²": -9.5, "change_of_work_function_eV": {"rev-vdW-DF2": 0.86, "r²SCAN+rVV10": 0.94, "optB88-vdW": 0.88, "BEEF-vdW": 0.99}, "tilt_of_each_tail_degrees": [45], "thickness_Å": 8.6, "gauche_bonds_within_the_cell's_tails": 0, "each_molecule's_bonds_to_the_face_Å": ["S–Ga 2.25"], "packings_relaxed_with_the_potential": 198, "DFT's_other_packings_above_it_eV_per_molecule": [0.01, 0.03]}, {"molecules_per_nm²": 2.43, "area_per_molecule_Å²": 41.1, "molecules_in_the_cell": 2, "k_points": "1×3", "energy_of_the_equation_per_molecule_eV": {"rev-vdW-DF2": -3.11, "r²SCAN+rVV10": -3.38, "optB88-vdW": -3.42, "BEEF-vdW": -2.92}, "energy_per_area_in_rev-vdW-DF2_eV_per_nm²": -7.6, "change_of_work_function_eV": {"rev-vdW-DF2": -0.05, "r²SCAN+rVV10": 0.0, "optB88-vdW": -0.04, "BEEF-vdW": 0.05}, "tilt_of_each_tail_degrees": [46, 70], "thickness_Å": 7.3, "gauche_bonds_within_the_cell's_tails": 0, "each_molecule's_bonds_to_the_face_Å": ["S–Ga 2.45, S–Ga 2.58", "S–Ga 2.40, S–Ga 2.61"], "packings_relaxed_with_the_potential": 405, "DFT's_other_packings_above_it_eV_per_molecule": [0.02, 0.07]}, {"molecules_per_nm²": 2.03, "area_per_molecule_Å²": 49.3, "molecules_in_the_cell": 1, "k_points": "2×3", "energy_of_the_equation_per_molecule_eV": {"rev-vdW-DF2": -3.17, "r²SCAN+rVV10": -3.5, "optB88-vdW": -3.5, "BEEF-vdW": -2.99}, "energy_per_area_in_rev-vdW-DF2_eV_per_nm²": -6.4, "change_of_work_function_eV": {"rev-vdW-DF2": 0.62, "r²SCAN+rVV10": 0.67, "optB88-vdW": 0.63, "BEEF-vdW": 0.7}, "tilt_of_each_tail_degrees": [76], "thickness_Å": 5.7, "gauche_bonds_within_the_cell's_tails": 0, "each_molecule's_bonds_to_the_face_Å": ["S–Ga 2.26"], "packings_relaxed_with_the_potential": 203, "DFT's_other_packings_above_it_eV_per_molecule": [0.04, 0.1]}], "between_the_densities": {"molecules_per_nm²_with_the_lowest_energy_per_molecule": {"rev-vdW-DF2": 2.03, "r²SCAN+rVV10": 2.03, "optB88-vdW": 2.03, "BEEF-vdW": 3.04}, "one_density_is_within_0.05_eV_of_the_lowest_in_every_method": false, "energy_of_each_added_molecule_eV": {"from 2.03 to 2.43 per nm²": {"rev-vdW-DF2": -2.8, "r²SCAN+rVV10": -2.8, "optB88-vdW": -3.0, "BEEF-vdW": -2.6}, "from 2.43 to 3.04 per nm²": {"rev-vdW-DF2": -3.2, "r²SCAN+rVV10": -3.5, "optB88-vdW": -3.6, "BEEF-vdW": -3.6}}, "note": "An added molecule's energy is a small difference between two layers, which magnifies their errors several times."}, "structure_of_one_layer": {"molecules_per_nm²": 3.04, "cell_Å": [[5.584, 3.032, 0.0], [-2.469, 4.547, 0.0], [0.0, 0.0, 36.0]], "atoms_Å": ["Ga 4.11 2.42 1.25 held", "N 3.26 3.99 1.00 held", "Ga -1.23 2.26 1.80 held", "N -2.16 3.97 1.88 held", "Ga -0.01 0.02 3.78 held", "N -0.94 1.72 3.73 held", "Ga 0.16 3.03 4.62 held", "N -0.77 4.75 4.65 held", "Ga -1.07 5.31 6.52", "N 0.46 2.48 6.50", "Ga -1.25 2.28 7.42", "N -2.18 3.99 7.44", "Ga -2.43 4.57 9.33", "N -0.95 1.70 9.30", "Ga 0.10 3.15 9.96", "N -0.77 4.75 10.21", "Ga 1.32 0.90 1.25 held", "N 0.46 2.48 1.00 held", "Ga 1.56 3.78 1.80 held", "N 0.64 5.49 1.88 held", "Ga 2.78 1.54 3.78 held", "N 1.86 3.24 3.73 held", "Ga 2.95 4.55 4.62 held", "N 2.02 6.26 4.65 held", "Ga 1.72 6.82 6.51", "N 3.26 3.99 6.49", "Ga 1.56 3.80 7.41", "N 0.63 5.51 7.44", "Ga 0.29 6.04 9.32", "N 1.88 3.23 9.28", "Ga 2.95 4.53 10.28", "N 2.04 6.25 10.17", "S 3.12 3.82 12.40", "C 3.55 5.40 13.26", "C 4.72 5.16 14.22", "C 5.09 6.42 14.97", "F 3.99 6.92 15.65", "F 5.49 7.41 14.09", "C 6.23 6.19 16.01", "F 5.80 5.23 16.89", "F 7.31 5.70 15.33", "C 6.70 7.42 16.85", "F 5.65 7.92 17.55", "F 7.16 8.38 15.99", "C 7.85 7.13 17.87", "F 8.20 8.30 18.46", "F 7.44 6.27 18.83", "F 8.94 6.62 17.25", "H 3.82 6.18 12.53", "H 2.66 5.73 13.81", "H 5.62 4.82 13.67", "H 4.47 4.37 14.95", "H 1.87 6.57 11.14"]}, "run_times": ["rev-vdW-DF2 relaxation of a molecule in VASP, with the learned potential PET-MAD-S choosing the steps (21 atoms): 427 s on 32 vCPUs (AMD EPYC).", "single points of a molecule in VASP, in rev-vdW-DF2, optB88-vdW, BEEF-vdW (21 atoms): 1,040 s on 32 vCPUs (AMD EPYC).", "single points of a molecule in VASP, in r²SCAN+rVV10 (21 atoms): 209 s on 32 vCPUs (AMD EPYC).", "search over packings with the learned potential PET-MAD-S and D3, 12 runs (41 to 69 atoms): 167 to 517 s each on 16 vCPUs (AMD EPYC, Intel Xeon).", "rev-vdW-DF2 relaxation in VASP, with the learned potential PET-MAD-S choosing the steps, 12 runs (53 to 122 atoms): 268 to 2,912 s each on 32 vCPUs (AMD EPYC, Intel Xeon).", "rev-vdW-DF2 relaxation in VASP, with the learned potential PET-MAD-S choosing the steps, 6 runs (32 to 48 atoms): 377 to 616 s each on 16 vCPUs (AMD EPYC, Intel Xeon).", "single points in VASP, in rev-vdW-DF2, optB88-vdW, BEEF-vdW, 4 runs (53 to 122 atoms): 406 to 2,715 s each on 32 vCPUs (AMD EPYC, Intel Xeon).", "single points in VASP, in r²SCAN+rVV10, 6 runs (32 to 122 atoms): 1,072 to 5,159 s each on 32 vCPUs (AMD EPYC, Intel Xeon).", "single points in VASP, in rev-vdW-DF2, with spin, 3 runs (53 to 122 atoms): 304 to 1,419 s each on 32 vCPUs (AMD EPYC).", "single points in VASP, in rev-vdW-DF2, optB88-vdW, BEEF-vdW, 2 runs (32 to 48 atoms): 716 to 935 s each on 16 vCPUs (AMD EPYC).", "search over packings with the learned potential PET-MAD-S and D3, 6 runs (98 to 122 atoms): 506 to 824 s each on 32 vCPUs (AMD EPYC, Intel Xeon)."]}